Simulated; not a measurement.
{"property": "local vibrational modes of a defect", "host": "monoclinic ZrO₂", "formula": "ZrO2", "defect": "N on a site of O paired with Y on a site of Zr", "symbol": "N_O–Y_Zr", "charge": "+4", "space_group_of_the_host": "P2_1/c", "series": ["Local modes of N on a site of O paired with another defect, in monoclinic ZrO₂", "Local modes of N_O–Y_Zr in monoclinic ZrO₂, by charge", "Local modes of N_O–Y_Zr(+4) across hosts"], "method": "Every value is calculated by DFT, and not measured, in the plane-wave PAW program VASP 6.6.1, and is in the meta-GGA r²SCAN unless it's under another method's name. The cell has 72 sites, on the lattice of r²SCAN in our DFT code, with one mean-value k-point, a cutoff of 500 eV and the PAW files N_GW_new, O_GW_new, Y_sv and Zr_sv_GW. Its charge has a uniform background, and its forces no correction for that. Each run began with a rough one in PBEsol, from neutral atoms, whose mismatch in charge can set off a BRMIX warning there. The form and spin that it starts from were the lowest at this charge in HSE06, in a search of many sites, shapes and spins in our DFT code, on an earlier build, in which this charge is stable for some Fermi levels. That leaves out states whose carrier spreads into the host's bands. Such a search misses a lower form in about 4% of cases. r²SCAN relaxed that start, and moved the light atom (N#1) by ±0.02 Å along three axes. The other force constants began as the perfect supercell's in r²SCAN, with guessed springs for new bonds. Those that a local mode needs were then calculated, by further moves along it, until at least 95% of it lay along calculated moves. That analysis is by our own code. To compare methods, the screened hybrid HSE06 and the GGAs PBEsol and RPBE were each set to relax the defect in that cell, and to move it there along the highest of those modes, up to three (only the highest of a degenerate set), allowing for a small change in their shape. All keep that one lattice. Each method's own would change its values. There is no dispersion term, spin–orbit coupling, temperature or zero-point expansion of the lattice.", "lab_check": "For modes of heavier atoms, r²SCAN passed a check against 45 measured lines in semiconductors, with none in an oxide. It found no mode for one. Its harmonic values of the rest were 2.0% off on average and 9% at worst, and its changes between defects in one host were 8% off, with the right sign in 269 of the 270 that were over 3%. HSE06 was about 2% off, and PBEsol and RPBE 3 to 4% too low. Over both H and heavier atoms, 45 isotope shifts were 4.6% off. Most of the measured lines were read in abstracts, reviews and tables, and no mode in a gap of the host's bands was among them.", "known_error": "In 95 defects in oxides, nitrides and other crystals with wide gaps, a cell of about twice this size changed local modes by 0.5% on average and 2.6% at most, but for one that relaxed otherwise. A 2×2×2 k-mesh changed those of about 120 defects by 0.2% on average and 3% at most. Harder PAW files at 950 eV changed 115 defects' modes by 0.5% on average and 7% at most. Moving every atom changed three defects' by at most 0.2%. A mode near a band's edge can count as local in one cell and not in another, and one can be missed if it's weakly localised, above all in a gap, or if it lies mostly on a displaced neighbour. Under 1,000 cm⁻¹ HSE06's values, which come from its forces, are now and then rough. ", "definitions": "A local mode here lies outside the perfect crystal's phonon bands (over 1% above their top, or in a gap and 2.5% clear of them), and has at least 30% of its kinetic energy on the light atoms and their neighbours. The defect's other atoms may have modes of their own, which are given apart, and only where they were calculated and lie over 2% above the bands. The point group is that of the atoms within about 3 Å of the defect, to 0.05 Å. Modes that it makes degenerate are given as one, at their mean, since the cell's shape and its k-points can split them, and can lower the point group too. Wavenumbers are harmonic unless they're called anharmonic, and are for each element's commonest isotope. Whether a mode shows in infrared absorption or Raman scattering isn't calculated. A light atom's force constants and own wavenumbers are with every other atom held, along its three principal axes, and aren't lines of a spectrum. Its quartiles are those of the wavenumbers among which its kinetic energy along that axis is shared once all atoms move. Inside the host's bands these are rough, since they rest mostly on the perfect crystal's force constants, and are no sharp lines. A small v is a vacancy.", "notes": ["In the search r²SCAN preferred a somewhat different structure, so in r²SCAN this one may be metastable."], "structure_in_r²SCAN": {"shape": "One N lies between the sites, with 2 O at 1.25 to 1.27 Å, 2 Zr at 2.47 to 2.72 Å and 1 Y at 3.10 Å. One Y lies on a 7-fold site of Zr, with 6 O at 2.11 to 2.32 Å and 1 N at 3.10 Å. A 3-fold site of O is empty, 2.23 Å from the N and 2.37 Å from the Y. Those two atoms are 3.10 Å apart. Of the host's other atoms, these have drawn apart: Zr–O from 2.16 to 2.89 Å.", "point_group": "C1", "atoms_Å": {"N#1": "0.000 0.000 0.000", "O#2": "-0.315 0.897 0.813", "O#3": "-0.599 -1.090 0.278", "Zr#4": "1.487 0.202 -1.966", "Zr#5": "-2.388 -0.048 1.303", "Y#6": "0.999 2.812 0.837"}, "largest_force_left_eV/Å": 0.01}, "electrons_in_r²SCAN": {"net_spin_μB": 0, "least_gap_within_one_spin_at_the_k_point_eV": 1.48, "energies_of_other_net_spins_above_it_unrelaxed_eV": {"2 μB": 1.92}}, "top_of_the_host's_phonon_bands_in_r²SCAN": "806 cm⁻¹, from the force constants of a perfect cell of 144 sites. Those lack the long-range field of the longest longitudinal optical waves, which may lie higher, or in a gap. Without that field a gap among the optical bands can also close, and a mode in it then isn't listed.", "local_modes": [{"r²SCAN_wavenumber_cm⁻¹": 1339, "degeneracy": 1, "lies": "66% above the host's phonon bands", "motion": "It mainly stretches O#2–N#1.", "shares_of_its_kinetic_energy": {"N#1": 0.56, "O#2": 0.41, "O#3": 0.03}, "moves_for_a_longest_of_1": {"N#1": "0.45 -0.45 -0.77", "O#2": "-0.22 0.55 0.54", "O#3": "-0.13 -0.14 0.10"}, "changes_of_bonds_with_those_moves": {"N#1–O#2": 1.73, "N#1–O#3": 0.2, "N#1–Zr#4": -0.86, "N#1–Zr#5": 0.77, "N#1–Y#6": 0.47}, "isotopes_in_r²SCAN": [{"change": "¹⁵N in place of ¹⁴N at N#1", "wavenumber_cm⁻¹": 1314, "shift_cm⁻¹": -24.9}, {"change": "¹⁸O in place of ¹⁶O at O#2", "wavenumber_cm⁻¹": 1309, "shift_cm⁻¹": -30.1}], "by_method_cm⁻¹": {"r²SCAN": 1339, "HSE06": 1464, "PBEsol": 1322, "RPBE": 1296}, "methods'_range_as_%_of_their_mean": 12.4}, {"r²SCAN_wavenumber_cm⁻¹": 1218, "degeneracy": 1, "lies": "51% above the host's phonon bands", "motion": "It mainly stretches O#3–N#1.", "shares_of_its_kinetic_energy": {"N#1": 0.62, "O#3": 0.35}, "moves_for_a_longest_of_1": {"N#1": "0.47 0.87 -0.16", "O#2": "-0.03 -0.14 -0.04", "O#3": "-0.35 -0.58 0.18"}, "changes_of_bonds_with_those_moves": {"N#1–O#2": -0.52, "N#1–O#3": 1.7, "N#1–Zr#4": -0.49, "N#1–Zr#5": 0.51, "N#1–Y#6": -0.9}, "isotopes_in_r²SCAN": [{"change": "¹⁵N in place of ¹⁴N at N#1", "wavenumber_cm⁻¹": 1193, "shift_cm⁻¹": -25.4}, {"change": "¹⁸O in place of ¹⁶O at O#3", "wavenumber_cm⁻¹": 1194, "shift_cm⁻¹": -23.7}], "by_method_cm⁻¹": {"r²SCAN": 1218, "HSE06": 1348, "PBEsol": 1199, "RPBE": 1174}, "methods'_range_as_%_of_their_mean": 14.1}, {"r²SCAN_wavenumber_cm⁻¹": 902, "degeneracy": 1, "lies": "12% above the host's phonon bands", "shares_of_its_kinetic_energy": {"O#2": 0.45, "O#3": 0.4, "N#1": 0.14}, "moves_for_a_longest_of_1": {"N#1": "-0.38 0.00 0.47", "O#2": "0.39 0.92 -0.01", "O#3": "0.06 -0.82 -0.46"}, "changes_of_bonds_with_those_moves": {"N#1–O#2": 0.16, "N#1–O#3": 0.29, "N#1–Zr#4": 0.61, "N#1–Zr#5": -0.56}, "isotopes_in_r²SCAN": [{"change": "¹⁵N in place of ¹⁴N at N#1", "wavenumber_cm⁻¹": 897, "shift_cm⁻¹": -4.6}], "by_method_cm⁻¹": {"r²SCAN": 902, "HSE06": 928, "PBEsol": 874, "RPBE": 872}, "methods'_range_as_%_of_their_mean": 6.3}], "light_atoms_in_r²SCAN": [{"atom": "N#1", "neighbours_Å": {"O#2": 1.252, "O#3": 1.275, "Zr#4": 2.474, "Zr#5": 2.721, "Y#6": 3.099}, "principal_axes": [{"axis": "-0.48 0.41 0.77", "force_constant_eV/Å²": 57.6, "own_wavenumber_cm⁻¹": 1057, "quartiles_cm⁻¹": [310, 1340, 1340]}, {"axis": "0.49 0.86 -0.16", "force_constant_eV/Å²": 50.5, "own_wavenumber_cm⁻¹": 991, "quartiles_cm⁻¹": [330, 1220, 1220]}, {"axis": "0.73 -0.30 0.62", "force_constant_eV/Å²": 10.3, "own_wavenumber_cm⁻¹": 447, "quartiles_cm⁻¹": [330, 480, 520]}]}], "bonds_by_method_Å": {"mean from N#1 to O#2 and O#3": {"r²SCAN": 1.263, "HSE06": 1.244, "PBEsol": 1.27, "RPBE": 1.276}}, "host_crystal": {"primitive_cell_Å": ["5.1534 0.0000 -0.0098", "0.0000 5.2249 0.0000", "-0.8617 0.0000 5.2606"], "supercell_matrices": {"72 sites": [[-1, 1, 1], [-1, -1, 1], [1, 0, 2]]}}, "run_times": ["r²SCAN relaxation, force constants and local modes, in VASP, in the small cell (72 atoms): 2,894 s on 16 vCPUs (AMD EPYC).", "HSE06 relaxation and displacements, in VASP, in the small cell (72 atoms): 4,562 s on 32 vCPUs (AMD EPYC).", "PBEsol relaxation and displacements, in VASP, in the small cell (72 atoms): 588 s on 16 vCPUs (AMD EPYC).", "RPBE relaxation and displacements, in VASP, in the small cell (72 atoms): 898 s on 16 vCPUs (AMD EPYC).", "r²SCAN single point at another spin, in VASP, in the small cell (72 atoms): 302 s on 16 vCPUs (AMD EPYC)."]}